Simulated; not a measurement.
{"formula": "Y4SiSb2", "space_group": "I-42d", "property": "a calculation that gave no result", "of": {"calculation": "magnetocrystalline anisotropy", "settings": {"functional": "r2SCAN", "self-consistent": false}}, "method": {"name": "magnetocrystalline anisotropy, for the crystal as relaxed in r²SCAN+rVV10", "program": "dft"}, "caution": "The crystal's structure or ground state is in some doubt; see the notes after the results.", "structure": {"cell": {"a": 8.963, "c": 9.242}, "sites": [["Y", "16e", 0.0695, 0.1909, 0.2966], ["Si", "4a", 0, 0, 0], ["Sb", "8d", 0.3847, 0.25, 0.125]], "relaxed_in": "r²SCAN+rVV10", "starting_structure": "a guess, made by putting other elements into a known structure and scaling its cell"}, "ground_state": {"method": "r²SCAN+rVV10", "program": "dft", "energy_above_hull_meV_per_atom": 44, "magnetic_order": "ferromagnetic"}, "notes_on_the_results": {"notes": ["The anisotropy is not settled, since the spins' response to spin–orbit coupling could not be solved.", "The remaining notes are on the crystal's structure and ground state.", "DFT often gives a metal weak moments that the real one lacks, so this one's may not be real."]}, "run_times": {"this_calculation": ["r²SCAN single point with force-theorem magnetic anisotropy, stopped by an error, 2 runs (14 atoms, 5×5×5 k-mesh, spin-polarised): 93 s to 2.1 min each on 16 vCPUs (AMD EPYC)."]}}